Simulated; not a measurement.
{"reaction": "NbBr5 + BH3 → NbHBr4 + BH2Br", "what": "Exchange of ligands in the gas: Br on Nb changes places with H on the B of BH3.", "about": "One reaction of two uncharged molecules in the gas. The first is a precursor for atomic layer or chemical vapour deposition, a fragment of one or the product of its earlier exchanges, and the other a co-reactant, etchant, by-product or radical that it may meet. Such reactions run where doses overlap, and are only analogues of those on a surface. The reaction was listed by rule, so the same pair may react faster in another way, and its molecules may never have been made. Each is taken as a monomer, though some, such as BH3 and many of Al's, dimerise. Formulas show which atoms are joined, and no multiple bonds.", "method": {"program": "PySCF 2.15.1, in Gaussian basis sets with density fitting. Elements beyond Kr have scalar-relativistic core potentials, and lighter ones no relativity.", "search": "The learned potential OrbMol-v2 searched each molecule's shapes, conformers and spins. It sought the path from random guesses with the bonds half made, and by drawing the free molecules together, and followed each saddle down on both sides. Isomers of one complex are taken to interconvert freely.", "structures": "The lowest few forms of each molecule and the lowest path's saddles were relaxed in ωB97X-D3(BJ), in def2-TZVP with def2-SVP on C and H. So were that path's intermediates, and the reactants' complex and the deepest one where the potential binds them by over 34 kJ/mol, in one whole spin. That functional also gave the harmonic vibrations (by finite differences), the dipoles, the Mayer bond orders and the Hirshfeld charges, whose free atoms are spherical, spin-restricted Hartree–Fock ones.", "energies": "Single points on those structures in def2-TZVPD, with no counterpoise correction. ωB97M-V is the main method, and each molecule has the spin that is lowest in it. Open shells are unrestricted, and so is a singlet saddle, pair's complex or molecule with a partly filled d shell, where ωB97X-D3(BJ) finds that lower. Those states were tested for stability only in that functional, from which the others start. The d⁰ molecules of Cr, Ru and Os were tested too, unless a doubt says otherwise, but are taken as open shells only where all four functionals prefer that by 8 kJ/mol or more, since exact exchange favours it. Other singlet molecules are restricted and untested. r²SCAN has no exact exchange, and usually puts barriers too low. Spin–orbit coupling is left out, but for the levels of free O, OH and halogen atoms, which are from separate first-order PBE0 runs in our DFT code.", "CCSD(T)": "On restricted Hartree–Fock orbitals with a frozen core, in def2-TZVPP, plus MP2's change on going to def2-QZVPP. It isn't extrapolated to a complete basis. Transition metals' outer s and p shells, and the d shells of Ga to Br and In to I, are correlated in these valence bases with no counterpoise correction, which overbinds their saddles and complexes (by up to 26 kJ/mol, or 39%, in a few tests in MP2).", "thermal_terms": "Ideal gases at 1 bar, of rigid rotors with unscaled harmonic vibrations, each in one conformer. The entropy of modes under about 100 cm⁻¹ is damped by Grimme's formula. All the methods share these terms.", "rates": "Transition-state theory from the free reactants over each saddle, with Eckart's tunnelling. That is in series with their meeting, as hard spheres 5 Å across, and with the products' parting, by detailed balance with such a meeting (or for a single product, with its falling apart at kT/h). They're forward rates, in the limit of high pressure, with any complex in a steady state. An error of 10 kJ/mol changes one eightfold at 300 °C. The shared entropies' error can be tenfold too, and isn't in the spread."}, "known_errors": ["Against measurements on small molecules, ωB97M-V missed three of our five marks. Its reaction enthalpies are off by 7 kJ/mol on average (8%) in 27 cases with no transition metal, which passed, and by 20 (24%) in 14 with one, which missed. Its 16 rates of abstraction are off threefold on average, which passed. Its 12 other rates are off twentyfold, and their changes between like cases by 106%, which missed. The worst are its only two of transition metals: Ti(NMe2)4 with NH3 is ten million times too slow, for no known reason, and Fe(CO)4 with H2, which changes spin, 20,000 times too fast. Its 20 activation energies are off by 7 kJ/mol (42%), which missed. In that order CCSD(T), which lacks that Ti case, is off by 6%, 16%, elevenfold, eightfold and 21%. Four more cases have no calculated rate. Nearly all the rates are of silanes and germanes, and none is of Mo, W, Ru, Rh or Ir, nor of an exchange between centres, a silylation, an addition to an oxo or a transfer of O.", "In 47 random cases with a rate, most of them small, a separate search from other random starts gave one over ten times higher in 1 (2%), by 300,000 times, and over ten times lower in 2.", "DFT refines only the potential's lowest saddle for a stage, unless that fails. "], "molecules": {"NbBr5": {"spin": "singlet", "reacting_bonds": ["Nb–Br 2.45 Å, order 1.16"], "charges_e": ["Nb +0.61"], "dipole_D": 0.01, "symmetry_number": 6}, "BH3": {"spin": "singlet", "reacting_bonds": ["B–H 1.20 Å, order 0.98"], "charges_e": ["B +0.18"], "dipole_D": 0.0, "symmetry_number": 6}, "NbHBr4": {"spin": "singlet", "reacting_bonds": ["Nb–H 1.69 Å, order 0.94"], "charges_e": ["Nb +0.59"], "dipole_D": 0.37, "symmetry_number": 2}, "BH2Br": {"spin": "singlet", "reacting_bonds": ["B–Br 1.89 Å, order 1.34"], "charges_e": ["B +0.15"], "dipole_D": 0.66, "symmetry_number": 2}}, "reaction_enthalpy_at_298_K_kJ_mol": {"ωB97M-V": -2.4, "PW6B95-D3(BJ)": 11.4, "PBE0-D3(BJ)": 5.3, "r²SCAN-D4": 12.5, "CCSD(T)": 7.3, "range": "14.9 kJ/mol, of values near zero", "signs": "differ"}, "of_which_zero_point_kJ_mol": 3.9, "reaction_entropy_at_298_K_J_mol_K": 27.5, "ωB97M-V_reaction_free_energy_at_1_bar_kJ_mol": {"100 °C": -12.8, "200 °C": -15.7, "300 °C": -18.5, "400 °C": -21.3}, "paths": [{"whole_spin": "singlet", "tries": 64, "path": "The lowest found. A lower one may exist.", "stages": [{"no_barrier": "On the potential the free reactants can fall together into an intermediate with both the old and the new bonds with no barrier. ωB97X-D3(BJ) single points at 25 places on that approach, from +2 to -89 kJ/mol over those molecules in their lowest spins, show none over 4 kJ/mol, though one between two of them wouldn't show, and that functional and basis tend to bind more than ωB97M-V does."}, {"no_barrier": "On the potential the free products can fall together into an intermediate with both the old and the new bonds with no barrier. ωB97X-D3(BJ) single points at 18 places on that approach, from +2 to -110 kJ/mol over those molecules in their lowest spins, show none over 4 kJ/mol, though one between two of them wouldn't show, and that functional and basis tend to bind more than ωB97M-V does."}], "lowest_complexes_found": [{"what": "an intermediate with both the old and the new bonds", "enthalpy_over_the_free_reactants_at_298_K_kJ_mol": {"ωB97M-V": -75.1, "PW6B95-D3(BJ)": -84.5, "PBE0-D3(BJ)": -88.0, "r²SCAN-D4": -79.1, "range": "12.9 kJ/mol, 16% of their mean size", "signs": "agree"}, "entropy_at_298_K_J_mol_K": -146.9, "parting": ["Nb–Br 2.61 Å, order 0.69", "B–H 1.28 Å, order 0.56"], "forming": ["Nb–H 1.94 Å, order 0.37", "B–Br 2.09 Å, order 0.73"], "other_bonds_between_the_two": ["Nb–B 2.74 Å, order 0.22"], "charge_on_the_first_reactants_atoms_e": 0.23}]}], "rates": {"no_saddle": "The methods enter only by the reaction's free energy, so their agreement says nothing of the rate's error.", "°C": [100, 200, 300, 400], "log10_rate_constant_cm3_per_molecule_and_s": {"ωB97M-V": [-9.2, -9.2, -9.1, -9.1], "PW6B95-D3(BJ)": [-9.8, -9.6, -9.4, -9.3], "PBE0-D3(BJ)": [-9.4, -9.3, -9.2, -9.2], "r²SCAN-D4": [-10.0, -9.6, -9.5, -9.3], "CCSD(T)": [-9.5, -9.4, -9.3, -9.2], "range": [0.8, 0.4, 0.4, 0.2]}, "ωB97M-V_log10_chance_per_collision": [0.0, 0.0, 0.0, 0.0], "ωB97M-V_limited_at_300_°C_by": "the reactants' meeting, so this is only a ceiling, and the need to line up can make the real rate far lower"}, "run_times": ["search over shapes, conformers and spins, with the learned potential OrbMol-v2, 4 runs (4 to 6 atoms): 12 to 20 s each on 4 vCPUs (AMD EPYC).", "ωB97X-D3(BJ) relaxations and vibrations, and single points in four functionals, in PySCF, 2 runs (6 atoms): 526 to 955 s each on 8 vCPUs (AMD EPYC, Intel Xeon).", "ωB97X-D3(BJ) relaxations and vibrations, and single points in four functionals, in PySCF, 2 runs (4 atoms): 14 to 43 s each on 4 vCPUs (AMD EPYC).", "search for a reaction's path, with the learned potential OrbMol-v2 (10 atoms): 183 s on 16 vCPUs (AMD EPYC).", "ωB97X-D3(BJ) single points along a path, in PySCF, 2 runs (10 atoms): 366 to 441 s each on 16 vCPUs (AMD EPYC).", "ωB97X-D3(BJ) relaxation of a complex, its vibrations, and single points in four functionals, in PySCF (10 atoms): 1,766 s on 16 vCPUs (AMD EPYC).", "CCSD(T) in a triple-zeta basis, and MP2 in that and a quadruple-zeta one, in PySCF (6 atoms): 1,318 s on 32 vCPUs (AMD EPYC).", "CCSD(T) in a triple-zeta basis, and MP2 in that and a quadruple-zeta one, in PySCF, 2 runs (4 atoms): 5 to 48 s each on 4 vCPUs (AMD EPYC).", "CCSD(T) in a triple-zeta basis, and MP2 in that and a quadruple-zeta one, in PySCF (6 atoms): 1,187 s on 16 vCPUs (AMD EPYC)."]}